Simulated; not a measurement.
{"formula": "Mg3Ni2Si", "space_group": "Fd-3m", "property": "plasma frequency and Fermi velocity", "method": {"name": "r²SCAN", "program": "The DFT code and BoltzTraP2 26.3.1", "known_error": "In our tests on 28 metals, its plasma frequencies missed the measured ones by 13% in the median and were mostly too high, most of all in the magnets Fe and FeSn, at 1.7 and 2.6 times the measured."}, "notes": ["BoltzTraP2 interpolated the bands from 364 irreducible k-points. The sums over the Fermi surface are at 300 K, without spin–orbit coupling. The plasma frequency is Drude's, unscreened. All electrons are taken to have one mean free path λ, which isn't calculated. Correlations that make electrons heavier are left out."], "structure": {"origin_choice": 2, "cell": {"a": 11.233}, "sites": [["Mg", "48f", 0.4281, 0.125, 0.125], ["Ni", "32e", 0.2054, 0.2054, 0.2054], ["Si", "16c", 0, 0, 0]], "relaxed_in": "r²SCAN", "starting_structure": "a guess, made by putting other elements into another crystal's structure, and relaxing or resizing it with learned potentials"}, "values": {"plasma_frequency_eV": 4.32, "rms_fermi_velocity_1e5_m_per_s": 4.98, "resistivity_times_mean_free_path_1e-16_ohm_m2": 13.8}, "ground_state": {"method": "r²SCAN", "program": "dft", "energy_above_hull_meV_per_atom": 0, "magnetic_order": "none"}, "notes_on_the_results": {"notes": ["On their own k-mesh, these sums have 0.43 states per eV and atom at the Fermi level."]}, "run_times": {"this_property": ["r²SCAN single point with band energies, 9 runs (24 atoms, 5×5×5 k-mesh): from 10 s (bands at 72 k-points) to 71 s (bands at 364 k-points) on 16 vCPUs, summing to 4.6 min.", "BoltzTraP2, band interpolation and Boltzmann transport, 5 runs (24 atoms, 7 bands): from 5 s (16 irreducible k-points) to 10 s (364 irreducible k-points) on 4 vCPUs (AMD EPYC), summing to 33 s.", "Together these used 76 vCPU-minutes."]}}